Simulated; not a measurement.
{"series": "Thermal ALD on Mo(321) from MoO2(acac)2", "what_changes": "the co-reactant", "about": "These values are gathered from the members' own records, and the series may have further members that aren't given here. A pair of members is compared in the methods that have both. The methods disagree on it if two put it in opposite orders, each by more than any stated margin, and it's otherwise too close to tell if one is within that margin. Signs are counted likewise. A percentage is null where the mean size is within the margin. Agreement between methods doesn't show that they're right.", "quantities": [{"quantity": "the lowest temperature at which the film grows, limited or not, in K", "methods_and_checks": ["Our own mean-field simulations of thermal ALD on one face of the film, every 25 °C from 50 to 650 °C, with rate constants from plane-wave DFT: rev-vdW-DF2's structures and vibrations, and each functional's single points. Doses are 10 Pa of the precursor for 2 s and 100 Pa of each co-reactant for 10 s. optB88-vdW is close kin to rev-vdW-DF2, and RPBE has no dispersion, which can give a molecule a false barrier to landing. The model has only the film's own surface and buries free carbon only where a quantity says so, so it can miss the decomposition that ends a real window. It assumes that by-products never return, so that an uphill cycle can run, that a dose of Si or B limits itself, and that just one layer of a compound film can react in a cycle, and mixes freely. It also assumes that H and a co-reactant's own species don't crowd the precursor's, though in DFT's layers they do. Many windows rest on that, so a note gives rev-vdW-DF2's value with shared crowding where it differs. Each cycle has its own list of steps, whose choice can change a carbon-bearing precursor's growth hundreds of times, and decide whether there is any. A full layer can jam, since a step's products need their whole size in it, which can give a false lack of growth. Growth can be very sensitive to those sizes: making one residue 7% smaller cut one cycle's a hundredfold, and giving fragments that differ only in H their own sizes, in place of one, moved some onsets by over 200 K, in several functionals alike. Growth counts as the film's where it's near its composition, the precursor doesn't go on depositing with its residues, and no one foreign solid stays favoured, with over one atom a nm² of its foreign elements on the face, through all the doses (in unlimited growth, the precursor's) of the last cycle, or of most of the last ones where they swing. One usually is after some dose, so a real film may be impure. Growth doesn't count as self-limited where a longer dose of the precursor, or of a co-reactant with Al or Zn, was found to raise the deposit steeply, to several layers. All four functionals put every checked deposition from a halide, a carbonyl or RuO4 too far uphill, by about half of its enthalpy's mean size, so a lack of growth, or etching, may be false even where they agree. This model missed our pass mark against published processes (70% of each outcome right, and temperatures within 50 K, better than guessing their median and 75% in order). So did an earlier version, whose cases guided its changes. It ran at its own doses, on flat faces, and is fitted to no case, but wasn't built blind to any. Growth counted, self-limited or not, at any temperature that the paper tried, unless one foreign solid stayed favoured. The figures are rev-vdW-DF2's. Its new cases are too few for a pass. Of 6 processes that grew the metal, it grew it in 3, but all of those are just old cases with one more dose. In 6 that grew an oxide or a nitride, it grew no metal, but nothing else either. For 7 precursors, its temperatures of decomposition were a mean 219 K from the published ones (42% of the absolute temperature; +162 K with its sign), or 120 K (23%; +40 K) if their carbon can become graphite, against 85 K for guessing their median. Many of the published ones are only upper bounds, and one is disputed. On the old cases, which are no test of the changes, it grew the metal in 19 of the 24 that did (RPBE in 4, and rev-vdW-DF2 in 2 if every adsorbate crowds every other), and wrongly in 3 of the 11 that didn't. It was off by 78 K (16%; +58 K) in 18 lowest reported temperatures of growth, against 47 K for guessing, and by 267 K (50%; +255 K) in 8 of decomposition, or 126 K (24%; +37 K) with graphite, against 86 K. Temperatures outside 50 to 650 °C count as those ends, and without graphite 9 of the 15 precursors didn't decompose below 650 °C. Most of the processes that grew the metal burn the ligands of Ru, Rh or Ir, and none confirms the model's growth from a chloride, or of a silicide or an aluminide. The model also missed our pass mark on published processes for Co, Cu, Ni, Pt, W and four nitrides, with no silicide or aluminide among them. They were listed beforehand, but the model was then changed after runs on closely related cycles, and a few weren't calculated. In rev-vdW-DF2 it grew the metal in 13 of 15 that did (7 if every adsorbate crowds every other, and 4 in RPBE), though two of those were only a Cu precursor's own decomposition. The count stayed at 13 until more of nitrogen's steps were added, which made it 14, but that came after these results had been seen, so the gain is no test. It grew the metal in just 2 of 12 more that had been set aside as poorer tests. It grew a conducting nitride in 2 of 10 that did, and only from 450 °C. Of 28 that gave an oxide, another nitride or nothing, it wrongly grew the conductor in 11 (4 with that crowding), and nothing in 14. With O₂ or O₃ as the only co-reactant, all 12 processes of Co, Cu, Ni and W really gave oxides, but it gave the metal in 7. It was off by a mean 122 K (23% of the absolute temperature; +89 K with its sign) in 11 lowest reported temperatures of growth, most of all on the nitrides, against 79 K for guessing their median. In 11 temperatures of decomposition, many only bounds and none on Cu or Ni, it was off by 264 K (51%; +264 K), or 135 K (26%; +84 K) with graphite, against 66 K. Those figures count as 650 °C the 2 that didn't grow below that, and the 7 that didn't decompose (1 with graphite)."], "members": [{"member": "Al(CH3)3", "note": "None up to 923 K in rev-vdW-DF2, r²SCAN+rVV10, optB88-vdW and RPBE. In the model all sites are alike, and each fragment and top has the best place that was found, so on this face every site can act as the step's edge, and the terraces have no paths of their own. As the precursor lands, a ligand already lets go of much of its hold on the metal, so its binding includes that, and its first barriers aren't those of the whole molecule. Whether a search finds such a form is partly chance, and can make similar precursors' binding differ by over 2 eV. The precursor's carbon has no sink in the model's main runs, so any that stays shuts the face, and limits the growth by assumption. A lack of deposition by the precursor alone, or a window's upper end, is therefore no sign that it's stable. In the other limit, if its carbon can also become graphite with no barrier, which may be too easy, the precursor alone first goes on depositing at 500 °C in rev-vdW-DF2. Only bare C atoms and chains become graphite, so any other fragments can jam the face, and delay that by over 100 K. Near or below the simulated amounts of C*, DFT's layers rebuild the face or react, so their saturation is unsure, and a real face may go on reacting."}, {"member": "B2H6", "note": "None up to 923 K in rev-vdW-DF2, r²SCAN+rVV10, optB88-vdW and RPBE. In the model all sites are alike, and each fragment and top has the best place that was found, so on this face every site can act as the step's edge, and the terraces have no paths of their own. As the precursor lands, a ligand already lets go of much of its hold on the metal, so its binding includes that, and its first barriers aren't those of the whole molecule. Whether a search finds such a form is partly chance, and can make similar precursors' binding differ by over 2 eV. The precursor's carbon has no sink in the model's main runs, so any that stays shuts the face, and limits the growth by assumption. A lack of deposition by the precursor alone, or a window's upper end, is therefore no sign that it's stable. In the other limit, if its carbon can also become graphite with no barrier, which may be too easy, the precursor alone first goes on depositing at 500 °C in rev-vdW-DF2. Only bare C atoms and chains become graphite, so any other fragments can jam the face, and delay that by over 100 K. Near or below the simulated amounts of B* and C*, DFT's layers rebuild the face or react, so their saturation is unsure, and a real face may go on reacting."}, {"member": "CH3OH", "note": "None up to 923 K in rev-vdW-DF2, r²SCAN+rVV10, optB88-vdW and RPBE. In the model all sites are alike, and each fragment and top has the best place that was found, so on this face every site can act as the step's edge, and the terraces have no paths of their own. As the precursor lands, a ligand already lets go of much of its hold on the metal, so its binding includes that, and its first barriers aren't those of the whole molecule. Whether a search finds such a form is partly chance, and can make similar precursors' binding differ by over 2 eV. The precursor's carbon has no sink in the model's main runs, so any that stays shuts the face, and limits the growth by assumption. A lack of deposition by the precursor alone, or a window's upper end, is therefore no sign that it's stable. In the other limit, if its carbon can also become graphite with no barrier, which may be too easy, the precursor alone first goes on depositing at 500 °C in rev-vdW-DF2. Only bare C atoms and chains become graphite, so any other fragments can jam the face, and delay that by over 100 K. Near or below the simulated amounts of C*, DFT's layers rebuild the face or react, so their saturation is unsure, and a real face may go on reacting."}, {"member": "H2", "note": "None up to 923 K in rev-vdW-DF2, r²SCAN+rVV10, optB88-vdW and RPBE. The cycles already deposit from 848 K in rev-vdW-DF2 (solid C), 873 K in r²SCAN+rVV10 (solid C) and 823 K in optB88-vdW (solid C), and only the favouring of that solid keeps this from counting. How much of it would form wasn't calculated. In the model all sites are alike, and each fragment and top has the best place that was found, so on this face every site can act as the step's edge, and the terraces have no paths of their own. As the precursor lands, a ligand already lets go of much of its hold on the metal, so its binding includes that, and its first barriers aren't those of the whole molecule. Whether a search finds such a form is partly chance, and can make similar precursors' binding differ by over 2 eV. The precursor's carbon has no sink in the model's main runs, so any that stays shuts the face, and limits the growth by assumption. A lack of deposition by the precursor alone, or a window's upper end, is therefore no sign that it's stable. In the other limit, if its carbon can also become graphite with no barrier, which may be too easy, the precursor alone first goes on depositing at 500 °C in rev-vdW-DF2. Only bare C atoms and chains become graphite, so any other fragments can jam the face, and delay that by over 100 K. Near or below the simulated amounts of C*, DFT's layers rebuild the face or react, so their saturation is unsure, and a real face may go on reacting."}, {"member": "H2O", "note": "None up to 923 K in rev-vdW-DF2, r²SCAN+rVV10, optB88-vdW and RPBE. In the model all sites are alike, and each fragment and top has the best place that was found, so on this face every site can act as the step's edge, and the terraces have no paths of their own. As the precursor lands, a ligand already lets go of much of its hold on the metal, so its binding includes that, and its first barriers aren't those of the whole molecule. Whether a search finds such a form is partly chance, and can make similar precursors' binding differ by over 2 eV. The precursor's carbon has no sink in the model's main runs, so any that stays shuts the face, and limits the growth by assumption. A lack of deposition by the precursor alone, or a window's upper end, is therefore no sign that it's stable. In the other limit, if its carbon can also become graphite with no barrier, which may be too easy, the precursor alone first goes on depositing at 500 °C in rev-vdW-DF2. Only bare C atoms and chains become graphite, so any other fragments can jam the face, and delay that by over 100 K. Near or below the simulated amounts of C* and O*, DFT's layers rebuild the face or react, so their saturation is unsure, and a real face may go on reacting."}, {"member": "HCOOH", "note": "None up to 923 K in rev-vdW-DF2, r²SCAN+rVV10 and optB88-vdW. In the model all sites are alike, and each fragment and top has the best place that was found, so on this face every site can act as the step's edge, and the terraces have no paths of their own. As the precursor lands, a ligand already lets go of much of its hold on the metal, so its binding includes that, and its first barriers aren't those of the whole molecule. Whether a search finds such a form is partly chance, and can make similar precursors' binding differ by over 2 eV. The precursor's carbon has no sink in the model's main runs, so any that stays shuts the face, and limits the growth by assumption. A lack of deposition by the precursor alone, or a window's upper end, is therefore no sign that it's stable. In the other limit, if its carbon can also become graphite with no barrier, which may be too easy, the precursor alone first goes on depositing at 500 °C in rev-vdW-DF2. Only bare C atoms and chains become graphite, so any other fragments can jam the face, and delay that by over 100 K. Near or below the simulated amounts of C* and O*, DFT's layers rebuild the face or react, so their saturation is unsure, and a real face may go on reacting.", "RPBE": 773.0}, {"member": "N2H4", "note": "None up to 923 K in rev-vdW-DF2, r²SCAN+rVV10, optB88-vdW and RPBE. With shared crowding, 648 K. The cycles already deposit from 673 K in rev-vdW-DF2 (solid C), 698 K in r²SCAN+rVV10 (solid C), 648 K in optB88-vdW (solid C) and 848 K in RPBE (solid Mo2C), and only the favouring of that solid keeps this from counting. How much of it would form wasn't calculated. In the model all sites are alike, and each fragment and top has the best place that was found, so on this face every site can act as the step's edge, and the terraces have no paths of their own. As the precursor lands, a ligand already lets go of much of its hold on the metal, so its binding includes that, and its first barriers aren't those of the whole molecule. Whether a search finds such a form is partly chance, and can make similar precursors' binding differ by over 2 eV. The precursor's carbon has no sink in the model's main runs, so any that stays shuts the face, and limits the growth by assumption. A lack of deposition by the precursor alone, or a window's upper end, is therefore no sign that it's stable. In the other limit, if its carbon can also become graphite with no barrier, which may be too easy, the precursor alone first goes on depositing at 500 °C in rev-vdW-DF2. Only bare C atoms and chains become graphite, so any other fragments can jam the face, and delay that by over 100 K. Near or below the simulated amounts of C* and N*, DFT's layers rebuild the face or react, so their saturation is unsure, and a real face may go on reacting."}, {"member": "NH3", "note": "None up to 923 K in rev-vdW-DF2, r²SCAN+rVV10, optB88-vdW and RPBE. The cycles already deposit from 823 K in rev-vdW-DF2 (solid C), 848 K in r²SCAN+rVV10 (solid C) and 798 K in optB88-vdW (solid C), and only the favouring of that solid keeps this from counting. How much of it would form wasn't calculated. In the model all sites are alike, and each fragment and top has the best place that was found, so on this face every site can act as the step's edge, and the terraces have no paths of their own. As the precursor lands, a ligand already lets go of much of its hold on the metal, so its binding includes that, and its first barriers aren't those of the whole molecule. Whether a search finds such a form is partly chance, and can make similar precursors' binding differ by over 2 eV. The precursor's carbon has no sink in the model's main runs, so any that stays shuts the face, and limits the growth by assumption. A lack of deposition by the precursor alone, or a window's upper end, is therefore no sign that it's stable. In the other limit, if its carbon can also become graphite with no barrier, which may be too easy, the precursor alone first goes on depositing at 500 °C in rev-vdW-DF2. Only bare C atoms and chains become graphite, so any other fragments can jam the face, and delay that by over 100 K. Near or below the simulated amounts of C* and N*, DFT's layers rebuild the face or react, so their saturation is unsure, and a real face may go on reacting."}, {"member": "O2", "note": "None up to 923 K in rev-vdW-DF2, r²SCAN+rVV10, optB88-vdW and RPBE. In the model all sites are alike, and each fragment and top has the best place that was found, so on this face every site can act as the step's edge, and the terraces have no paths of their own. As the precursor lands, a ligand already lets go of much of its hold on the metal, so its binding includes that, and its first barriers aren't those of the whole molecule. Whether a search finds such a form is partly chance, and can make similar precursors' binding differ by over 2 eV. The precursor's carbon has no sink in the model's main runs, so any that stays shuts the face, and limits the growth by assumption. A lack of deposition by the precursor alone, or a window's upper end, is therefore no sign that it's stable. In the other limit, if its carbon can also become graphite with no barrier, which may be too easy, the precursor alone first goes on depositing at 500 °C in rev-vdW-DF2. Only bare C atoms and chains become graphite, so any other fragments can jam the face, and delay that by over 100 K. Near or below the simulated amounts of C* and O*, DFT's layers rebuild the face or react, so their saturation is unsure, and a real face may go on reacting."}, {"member": "O2 and then H2", "note": "None up to 923 K in optB88-vdW and RPBE. With shared crowding, none. At 650 °C rev-vdW-DF2 favours solid C after MoO2(acac)2, by 0.53 eV an atom; and MoO2 after O2, by 1.31 eV an atom. The model keeps such atoms on top, for another dose to remove, so a real film may be less pure, or that solid. In the model all sites are alike, and each fragment and top has the best place that was found, so on this face every site can act as the step's edge, and the terraces have no paths of their own. As the precursor lands, a ligand already lets go of much of its hold on the metal, so its binding includes that, and its first barriers aren't those of the whole molecule. Whether a search finds such a form is partly chance, and can make similar precursors' binding differ by over 2 eV. The precursor's carbon has no sink in the model's main runs, so any that stays shuts the face, and limits the growth by assumption. A lack of deposition by the precursor alone, or a window's upper end, is therefore no sign that it's stable. In the other limit, if its carbon can also become graphite with no barrier, which may be too easy, the precursor alone first goes on depositing at 500 °C in rev-vdW-DF2. Only bare C atoms and chains become graphite, so any other fragments can jam the face, and delay that by over 100 K. Near or below the simulated amounts of C* and O*, DFT's layers rebuild the face or react, so their saturation is unsure, and a real face may go on reacting.", "rev-vdW-DF2": 923.0, "r²SCAN+rVV10": 923.0}, {"member": "O3", "note": "None up to 923 K in rev-vdW-DF2, r²SCAN+rVV10, optB88-vdW and RPBE. In the model all sites are alike, and each fragment and top has the best place that was found, so on this face every site can act as the step's edge, and the terraces have no paths of their own. As the precursor lands, a ligand already lets go of much of its hold on the metal, so its binding includes that, and its first barriers aren't those of the whole molecule. Whether a search finds such a form is partly chance, and can make similar precursors' binding differ by over 2 eV. The precursor's carbon has no sink in the model's main runs, so any that stays shuts the face, and limits the growth by assumption. A lack of deposition by the precursor alone, or a window's upper end, is therefore no sign that it's stable. In the other limit, if its carbon can also become graphite with no barrier, which may be too easy, the precursor alone first goes on depositing at 500 °C in rev-vdW-DF2. Only bare C atoms and chains become graphite, so any other fragments can jam the face, and delay that by over 100 K. Near or below the simulated amounts of C* and O*, DFT's layers rebuild the face or react, so their saturation is unsure, and a real face may go on reacting."}, {"member": "O3 and then H2", "note": "None up to 923 K in optB88-vdW and RPBE. With shared crowding, none. At 650 °C rev-vdW-DF2 favours solid C after MoO2(acac)2, by 0.53 eV an atom; and MoO2 after O3, by 1.49 eV an atom. The model keeps such atoms on top, for another dose to remove, so a real film may be less pure, or that solid. In the model all sites are alike, and each fragment and top has the best place that was found, so on this face every site can act as the step's edge, and the terraces have no paths of their own. As the precursor lands, a ligand already lets go of much of its hold on the metal, so its binding includes that, and its first barriers aren't those of the whole molecule. Whether a search finds such a form is partly chance, and can make similar precursors' binding differ by over 2 eV. The precursor's carbon has no sink in the model's main runs, so any that stays shuts the face, and limits the growth by assumption. A lack of deposition by the precursor alone, or a window's upper end, is therefore no sign that it's stable. In the other limit, if its carbon can also become graphite with no barrier, which may be too easy, the precursor alone first goes on depositing at 500 °C in rev-vdW-DF2. Only bare C atoms and chains become graphite, so any other fragments can jam the face, and delay that by over 100 K. Near or below the simulated amounts of C* and O*, DFT's layers rebuild the face or react, so their saturation is unsure, and a real face may go on reacting.", "rev-vdW-DF2": 923.0, "r²SCAN+rVV10": 923.0}, {"member": "Si2H6", "note": "None up to 923 K in rev-vdW-DF2, r²SCAN+rVV10, optB88-vdW and RPBE. In the model all sites are alike, and each fragment and top has the best place that was found, so on this face every site can act as the step's edge, and the terraces have no paths of their own. As the precursor lands, a ligand already lets go of much of its hold on the metal, so its binding includes that, and its first barriers aren't those of the whole molecule. Whether a search finds such a form is partly chance, and can make similar precursors' binding differ by over 2 eV. The precursor's carbon has no sink in the model's main runs, so any that stays shuts the face, and limits the growth by assumption. A lack of deposition by the precursor alone, or a window's upper end, is therefore no sign that it's stable. In the other limit, if its carbon can also become graphite with no barrier, which may be too easy, the precursor alone first goes on depositing at 500 °C in rev-vdW-DF2. Only bare C atoms and chains become graphite, so any other fragments can jam the face, and delay that by over 100 K. Near or below the simulated amounts of C*, DFT's layers rebuild the face or react, so their saturation is unsure, and a real face may go on reacting."}, {"member": "SiH4", "note": "None up to 923 K in rev-vdW-DF2, r²SCAN+rVV10, optB88-vdW and RPBE. In the model all sites are alike, and each fragment and top has the best place that was found, so on this face every site can act as the step's edge, and the terraces have no paths of their own. As the precursor lands, a ligand already lets go of much of its hold on the metal, so its binding includes that, and its first barriers aren't those of the whole molecule. Whether a search finds such a form is partly chance, and can make similar precursors' binding differ by over 2 eV. The precursor's carbon has no sink in the model's main runs, so any that stays shuts the face, and limits the growth by assumption. A lack of deposition by the precursor alone, or a window's upper end, is therefore no sign that it's stable. In the other limit, if its carbon can also become graphite with no barrier, which may be too easy, the precursor alone first goes on depositing at 500 °C in rev-vdW-DF2. Only bare C atoms and chains become graphite, so any other fragments can jam the face, and delay that by over 100 K. Near or below the simulated amounts of C*, DFT's layers rebuild the face or react, so their saturation is unsure, and a real face may go on reacting."}], "agreement": {"margin": 25.0, "all methods but RPBE": {"on_each_member's_sign": {"agree": 2, "disagree": 0}, "on_each_pair's_order": {"agree": 0, "disagree": 0, "too_close_to_tell": 1}}, "all methods": {"on_each_member's_sign": {"agree": 2, "disagree": 0}, "on_each_pair's_order": {"agree": 0, "disagree": 0, "too_close_to_tell": 1}}, "r²SCAN+rVV10 against rev-vdW-DF2": {"on_each_member's_sign": {"agree": 2, "disagree": 0}, "on_each_pair's_order": {"agree": 0, "disagree": 0, "too_close_to_tell": 1}, "mean_difference": 0.0, "mean_absolute_difference_as_percent_of_the_mean_size": 0.0, "mean_absolute_difference_in_changes_between_members_as_percent_of_their_mean_size": null}}}, {"quantity": "the width of the film's window of self-limited growth up to 400 °C, in K (25 for each temperature in it)", "methods_and_checks": ["Our own mean-field simulations of thermal ALD on one face of the film, every 25 °C from 50 to 650 °C, with rate constants from plane-wave DFT: rev-vdW-DF2's structures and vibrations, and each functional's single points. Doses are 10 Pa of the precursor for 2 s and 100 Pa of each co-reactant for 10 s. optB88-vdW is close kin to rev-vdW-DF2, and RPBE has no dispersion, which can give a molecule a false barrier to landing. The model has only the film's own surface and buries free carbon only where a quantity says so, so it can miss the decomposition that ends a real window. It assumes that by-products never return, so that an uphill cycle can run, that a dose of Si or B limits itself, and that just one layer of a compound film can react in a cycle, and mixes freely. It also assumes that H and a co-reactant's own species don't crowd the precursor's, though in DFT's layers they do. Many windows rest on that, so a note gives rev-vdW-DF2's value with shared crowding where it differs. Each cycle has its own list of steps, whose choice can change a carbon-bearing precursor's growth hundreds of times, and decide whether there is any. A full layer can jam, since a step's products need their whole size in it, which can give a false lack of growth. Growth can be very sensitive to those sizes: making one residue 7% smaller cut one cycle's a hundredfold, and giving fragments that differ only in H their own sizes, in place of one, moved some onsets by over 200 K, in several functionals alike. Growth counts as the film's where it's near its composition, the precursor doesn't go on depositing with its residues, and no one foreign solid stays favoured, with over one atom a nm² of its foreign elements on the face, through all the doses (in unlimited growth, the precursor's) of the last cycle, or of most of the last ones where they swing. One usually is after some dose, so a real film may be impure. Growth doesn't count as self-limited where a longer dose of the precursor, or of a co-reactant with Al or Zn, was found to raise the deposit steeply, to several layers. All four functionals put every checked deposition from a halide, a carbonyl or RuO4 too far uphill, by about half of its enthalpy's mean size, so a lack of growth, or etching, may be false even where they agree. This model missed our pass mark against published processes (70% of each outcome right, and temperatures within 50 K, better than guessing their median and 75% in order). So did an earlier version, whose cases guided its changes. It ran at its own doses, on flat faces, and is fitted to no case, but wasn't built blind to any. Growth counted, self-limited or not, at any temperature that the paper tried, unless one foreign solid stayed favoured. The figures are rev-vdW-DF2's. Its new cases are too few for a pass. Of 6 processes that grew the metal, it grew it in 3, but all of those are just old cases with one more dose. In 6 that grew an oxide or a nitride, it grew no metal, but nothing else either. For 7 precursors, its temperatures of decomposition were a mean 219 K from the published ones (42% of the absolute temperature; +162 K with its sign), or 120 K (23%; +40 K) if their carbon can become graphite, against 85 K for guessing their median. Many of the published ones are only upper bounds, and one is disputed. On the old cases, which are no test of the changes, it grew the metal in 19 of the 24 that did (RPBE in 4, and rev-vdW-DF2 in 2 if every adsorbate crowds every other), and wrongly in 3 of the 11 that didn't. It was off by 78 K (16%; +58 K) in 18 lowest reported temperatures of growth, against 47 K for guessing, and by 267 K (50%; +255 K) in 8 of decomposition, or 126 K (24%; +37 K) with graphite, against 86 K. Temperatures outside 50 to 650 °C count as those ends, and without graphite 9 of the 15 precursors didn't decompose below 650 °C. Most of the processes that grew the metal burn the ligands of Ru, Rh or Ir, and none confirms the model's growth from a chloride, or of a silicide or an aluminide. The model also missed our pass mark on published processes for Co, Cu, Ni, Pt, W and four nitrides, with no silicide or aluminide among them. They were listed beforehand, but the model was then changed after runs on closely related cycles, and a few weren't calculated. In rev-vdW-DF2 it grew the metal in 13 of 15 that did (7 if every adsorbate crowds every other, and 4 in RPBE), though two of those were only a Cu precursor's own decomposition. The count stayed at 13 until more of nitrogen's steps were added, which made it 14, but that came after these results had been seen, so the gain is no test. It grew the metal in just 2 of 12 more that had been set aside as poorer tests. It grew a conducting nitride in 2 of 10 that did, and only from 450 °C. Of 28 that gave an oxide, another nitride or nothing, it wrongly grew the conductor in 11 (4 with that crowding), and nothing in 14. With O₂ or O₃ as the only co-reactant, all 12 processes of Co, Cu, Ni and W really gave oxides, but it gave the metal in 7. It was off by a mean 122 K (23% of the absolute temperature; +89 K with its sign) in 11 lowest reported temperatures of growth, most of all on the nitrides, against 79 K for guessing their median. In 11 temperatures of decomposition, many only bounds and none on Cu or Ni, it was off by 264 K (51%; +264 K), or 135 K (26%; +84 K) with graphite, against 66 K. Those figures count as 650 °C the 2 that didn't grow below that, and the 7 that didn't decompose (1 with graphite)."], "members": [{"member": "Al(CH3)3", "note": "In the model all sites are alike, and each fragment and top has the best place that was found, so on this face every site can act as the step's edge, and the terraces have no paths of their own. As the precursor lands, a ligand already lets go of much of its hold on the metal, so its binding includes that, and its first barriers aren't those of the whole molecule. Whether a search finds such a form is partly chance, and can make similar precursors' binding differ by over 2 eV. The precursor's carbon has no sink in the model's main runs, so any that stays shuts the face, and limits the growth by assumption. A lack of deposition by the precursor alone, or a window's upper end, is therefore no sign that it's stable. In the other limit, if its carbon can also become graphite with no barrier, which may be too easy, the precursor alone first goes on depositing at 500 °C in rev-vdW-DF2. Only bare C atoms and chains become graphite, so any other fragments can jam the face, and delay that by over 100 K. Near or below the simulated amounts of C*, DFT's layers rebuild the face or react, so their saturation is unsure, and a real face may go on reacting.", "rev-vdW-DF2": 0.0, "r²SCAN+rVV10": 0.0, "optB88-vdW": 0.0, "RPBE": 0.0}, {"member": "B2H6", "note": "In the model all sites are alike, and each fragment and top has the best place that was found, so on this face every site can act as the step's edge, and the terraces have no paths of their own. As the precursor lands, a ligand already lets go of much of its hold on the metal, so its binding includes that, and its first barriers aren't those of the whole molecule. Whether a search finds such a form is partly chance, and can make similar precursors' binding differ by over 2 eV. The precursor's carbon has no sink in the model's main runs, so any that stays shuts the face, and limits the growth by assumption. A lack of deposition by the precursor alone, or a window's upper end, is therefore no sign that it's stable. In the other limit, if its carbon can also become graphite with no barrier, which may be too easy, the precursor alone first goes on depositing at 500 °C in rev-vdW-DF2. Only bare C atoms and chains become graphite, so any other fragments can jam the face, and delay that by over 100 K. Near or below the simulated amounts of B* and C*, DFT's layers rebuild the face or react, so their saturation is unsure, and a real face may go on reacting.", "rev-vdW-DF2": 0.0, "r²SCAN+rVV10": 0.0, "optB88-vdW": 0.0, "RPBE": 0.0}, {"member": "CH3OH", "note": "In the model all sites are alike, and each fragment and top has the best place that was found, so on this face every site can act as the step's edge, and the terraces have no paths of their own. As the precursor lands, a ligand already lets go of much of its hold on the metal, so its binding includes that, and its first barriers aren't those of the whole molecule. Whether a search finds such a form is partly chance, and can make similar precursors' binding differ by over 2 eV. The precursor's carbon has no sink in the model's main runs, so any that stays shuts the face, and limits the growth by assumption. A lack of deposition by the precursor alone, or a window's upper end, is therefore no sign that it's stable. In the other limit, if its carbon can also become graphite with no barrier, which may be too easy, the precursor alone first goes on depositing at 500 °C in rev-vdW-DF2. Only bare C atoms and chains become graphite, so any other fragments can jam the face, and delay that by over 100 K. Near or below the simulated amounts of C*, DFT's layers rebuild the face or react, so their saturation is unsure, and a real face may go on reacting.", "rev-vdW-DF2": 0.0, "r²SCAN+rVV10": 0.0, "optB88-vdW": 0.0, "RPBE": 0.0}, {"member": "H2", "note": "In the model all sites are alike, and each fragment and top has the best place that was found, so on this face every site can act as the step's edge, and the terraces have no paths of their own. As the precursor lands, a ligand already lets go of much of its hold on the metal, so its binding includes that, and its first barriers aren't those of the whole molecule. Whether a search finds such a form is partly chance, and can make similar precursors' binding differ by over 2 eV. The precursor's carbon has no sink in the model's main runs, so any that stays shuts the face, and limits the growth by assumption. A lack of deposition by the precursor alone, or a window's upper end, is therefore no sign that it's stable. In the other limit, if its carbon can also become graphite with no barrier, which may be too easy, the precursor alone first goes on depositing at 500 °C in rev-vdW-DF2. Only bare C atoms and chains become graphite, so any other fragments can jam the face, and delay that by over 100 K. Near or below the simulated amounts of C*, DFT's layers rebuild the face or react, so their saturation is unsure, and a real face may go on reacting.", "rev-vdW-DF2": 0.0, "r²SCAN+rVV10": 0.0, "optB88-vdW": 0.0, "RPBE": 0.0}, {"member": "H2O", "note": "In the model all sites are alike, and each fragment and top has the best place that was found, so on this face every site can act as the step's edge, and the terraces have no paths of their own. As the precursor lands, a ligand already lets go of much of its hold on the metal, so its binding includes that, and its first barriers aren't those of the whole molecule. Whether a search finds such a form is partly chance, and can make similar precursors' binding differ by over 2 eV. The precursor's carbon has no sink in the model's main runs, so any that stays shuts the face, and limits the growth by assumption. A lack of deposition by the precursor alone, or a window's upper end, is therefore no sign that it's stable. In the other limit, if its carbon can also become graphite with no barrier, which may be too easy, the precursor alone first goes on depositing at 500 °C in rev-vdW-DF2. Only bare C atoms and chains become graphite, so any other fragments can jam the face, and delay that by over 100 K. Near or below the simulated amounts of C* and O*, DFT's layers rebuild the face or react, so their saturation is unsure, and a real face may go on reacting.", "rev-vdW-DF2": 0.0, "r²SCAN+rVV10": 0.0, "optB88-vdW": 0.0, "RPBE": 0.0}, {"member": "HCOOH", "note": "In the model all sites are alike, and each fragment and top has the best place that was found, so on this face every site can act as the step's edge, and the terraces have no paths of their own. As the precursor lands, a ligand already lets go of much of its hold on the metal, so its binding includes that, and its first barriers aren't those of the whole molecule. Whether a search finds such a form is partly chance, and can make similar precursors' binding differ by over 2 eV. The precursor's carbon has no sink in the model's main runs, so any that stays shuts the face, and limits the growth by assumption. A lack of deposition by the precursor alone, or a window's upper end, is therefore no sign that it's stable. In the other limit, if its carbon can also become graphite with no barrier, which may be too easy, the precursor alone first goes on depositing at 500 °C in rev-vdW-DF2. Only bare C atoms and chains become graphite, so any other fragments can jam the face, and delay that by over 100 K. Near or below the simulated amounts of C* and O*, DFT's layers rebuild the face or react, so their saturation is unsure, and a real face may go on reacting.", "rev-vdW-DF2": 0.0, "r²SCAN+rVV10": 0.0, "optB88-vdW": 0.0, "RPBE": 0.0}, {"member": "N2H4", "note": "With shared crowding, 50 K. In the model all sites are alike, and each fragment and top has the best place that was found, so on this face every site can act as the step's edge, and the terraces have no paths of their own. As the precursor lands, a ligand already lets go of much of its hold on the metal, so its binding includes that, and its first barriers aren't those of the whole molecule. Whether a search finds such a form is partly chance, and can make similar precursors' binding differ by over 2 eV. The precursor's carbon has no sink in the model's main runs, so any that stays shuts the face, and limits the growth by assumption. A lack of deposition by the precursor alone, or a window's upper end, is therefore no sign that it's stable. In the other limit, if its carbon can also become graphite with no barrier, which may be too easy, the precursor alone first goes on depositing at 500 °C in rev-vdW-DF2. Only bare C atoms and chains become graphite, so any other fragments can jam the face, and delay that by over 100 K. Near or below the simulated amounts of C* and N*, DFT's layers rebuild the face or react, so their saturation is unsure, and a real face may go on reacting.", "rev-vdW-DF2": 0.0, "r²SCAN+rVV10": 0.0, "optB88-vdW": 0.0, "RPBE": 0.0}, {"member": "NH3", "note": "In the model all sites are alike, and each fragment and top has the best place that was found, so on this face every site can act as the step's edge, and the terraces have no paths of their own. As the precursor lands, a ligand already lets go of much of its hold on the metal, so its binding includes that, and its first barriers aren't those of the whole molecule. Whether a search finds such a form is partly chance, and can make similar precursors' binding differ by over 2 eV. The precursor's carbon has no sink in the model's main runs, so any that stays shuts the face, and limits the growth by assumption. A lack of deposition by the precursor alone, or a window's upper end, is therefore no sign that it's stable. In the other limit, if its carbon can also become graphite with no barrier, which may be too easy, the precursor alone first goes on depositing at 500 °C in rev-vdW-DF2. Only bare C atoms and chains become graphite, so any other fragments can jam the face, and delay that by over 100 K. Near or below the simulated amounts of C* and N*, DFT's layers rebuild the face or react, so their saturation is unsure, and a real face may go on reacting.", "rev-vdW-DF2": 0.0, "r²SCAN+rVV10": 0.0, "optB88-vdW": 0.0, "RPBE": 0.0}, {"member": "O2", "note": "In the model all sites are alike, and each fragment and top has the best place that was found, so on this face every site can act as the step's edge, and the terraces have no paths of their own. As the precursor lands, a ligand already lets go of much of its hold on the metal, so its binding includes that, and its first barriers aren't those of the whole molecule. Whether a search finds such a form is partly chance, and can make similar precursors' binding differ by over 2 eV. The precursor's carbon has no sink in the model's main runs, so any that stays shuts the face, and limits the growth by assumption. A lack of deposition by the precursor alone, or a window's upper end, is therefore no sign that it's stable. In the other limit, if its carbon can also become graphite with no barrier, which may be too easy, the precursor alone first goes on depositing at 500 °C in rev-vdW-DF2. Only bare C atoms and chains become graphite, so any other fragments can jam the face, and delay that by over 100 K. Near or below the simulated amounts of C* and O*, DFT's layers rebuild the face or react, so their saturation is unsure, and a real face may go on reacting.", "rev-vdW-DF2": 0.0, "r²SCAN+rVV10": 0.0, "optB88-vdW": 0.0, "RPBE": 0.0}, {"member": "O2 and then H2", "note": "In the model all sites are alike, and each fragment and top has the best place that was found, so on this face every site can act as the step's edge, and the terraces have no paths of their own. As the precursor lands, a ligand already lets go of much of its hold on the metal, so its binding includes that, and its first barriers aren't those of the whole molecule. Whether a search finds such a form is partly chance, and can make similar precursors' binding differ by over 2 eV. The precursor's carbon has no sink in the model's main runs, so any that stays shuts the face, and limits the growth by assumption. A lack of deposition by the precursor alone, or a window's upper end, is therefore no sign that it's stable. In the other limit, if its carbon can also become graphite with no barrier, which may be too easy, the precursor alone first goes on depositing at 500 °C in rev-vdW-DF2. Only bare C atoms and chains become graphite, so any other fragments can jam the face, and delay that by over 100 K. Near or below the simulated amounts of C* and O*, DFT's layers rebuild the face or react, so their saturation is unsure, and a real face may go on reacting.", "rev-vdW-DF2": 0.0, "r²SCAN+rVV10": 0.0, "optB88-vdW": 0.0, "RPBE": 0.0}, {"member": "O3", "note": "In the model all sites are alike, and each fragment and top has the best place that was found, so on this face every site can act as the step's edge, and the terraces have no paths of their own. As the precursor lands, a ligand already lets go of much of its hold on the metal, so its binding includes that, and its first barriers aren't those of the whole molecule. Whether a search finds such a form is partly chance, and can make similar precursors' binding differ by over 2 eV. The precursor's carbon has no sink in the model's main runs, so any that stays shuts the face, and limits the growth by assumption. A lack of deposition by the precursor alone, or a window's upper end, is therefore no sign that it's stable. In the other limit, if its carbon can also become graphite with no barrier, which may be too easy, the precursor alone first goes on depositing at 500 °C in rev-vdW-DF2. Only bare C atoms and chains become graphite, so any other fragments can jam the face, and delay that by over 100 K. Near or below the simulated amounts of C* and O*, DFT's layers rebuild the face or react, so their saturation is unsure, and a real face may go on reacting.", "rev-vdW-DF2": 0.0, "r²SCAN+rVV10": 0.0, "optB88-vdW": 0.0, "RPBE": 0.0}, {"member": "O3 and then H2", "note": "In the model all sites are alike, and each fragment and top has the best place that was found, so on this face every site can act as the step's edge, and the terraces have no paths of their own. As the precursor lands, a ligand already lets go of much of its hold on the metal, so its binding includes that, and its first barriers aren't those of the whole molecule. Whether a search finds such a form is partly chance, and can make similar precursors' binding differ by over 2 eV. The precursor's carbon has no sink in the model's main runs, so any that stays shuts the face, and limits the growth by assumption. A lack of deposition by the precursor alone, or a window's upper end, is therefore no sign that it's stable. In the other limit, if its carbon can also become graphite with no barrier, which may be too easy, the precursor alone first goes on depositing at 500 °C in rev-vdW-DF2. Only bare C atoms and chains become graphite, so any other fragments can jam the face, and delay that by over 100 K. Near or below the simulated amounts of C* and O*, DFT's layers rebuild the face or react, so their saturation is unsure, and a real face may go on reacting.", "rev-vdW-DF2": 0.0, "r²SCAN+rVV10": 0.0, "optB88-vdW": 0.0, "RPBE": 0.0}, {"member": "Si2H6", "note": "In the model all sites are alike, and each fragment and top has the best place that was found, so on this face every site can act as the step's edge, and the terraces have no paths of their own. As the precursor lands, a ligand already lets go of much of its hold on the metal, so its binding includes that, and its first barriers aren't those of the whole molecule. Whether a search finds such a form is partly chance, and can make similar precursors' binding differ by over 2 eV. The precursor's carbon has no sink in the model's main runs, so any that stays shuts the face, and limits the growth by assumption. A lack of deposition by the precursor alone, or a window's upper end, is therefore no sign that it's stable. In the other limit, if its carbon can also become graphite with no barrier, which may be too easy, the precursor alone first goes on depositing at 500 °C in rev-vdW-DF2. Only bare C atoms and chains become graphite, so any other fragments can jam the face, and delay that by over 100 K. Near or below the simulated amounts of C*, DFT's layers rebuild the face or react, so their saturation is unsure, and a real face may go on reacting.", "rev-vdW-DF2": 0.0, "r²SCAN+rVV10": 0.0, "optB88-vdW": 0.0, "RPBE": 0.0}, {"member": "SiH4", "note": "In the model all sites are alike, and each fragment and top has the best place that was found, so on this face every site can act as the step's edge, and the terraces have no paths of their own. As the precursor lands, a ligand already lets go of much of its hold on the metal, so its binding includes that, and its first barriers aren't those of the whole molecule. Whether a search finds such a form is partly chance, and can make similar precursors' binding differ by over 2 eV. The precursor's carbon has no sink in the model's main runs, so any that stays shuts the face, and limits the growth by assumption. A lack of deposition by the precursor alone, or a window's upper end, is therefore no sign that it's stable. In the other limit, if its carbon can also become graphite with no barrier, which may be too easy, the precursor alone first goes on depositing at 500 °C in rev-vdW-DF2. Only bare C atoms and chains become graphite, so any other fragments can jam the face, and delay that by over 100 K. Near or below the simulated amounts of C*, DFT's layers rebuild the face or react, so their saturation is unsure, and a real face may go on reacting.", "rev-vdW-DF2": 0.0, "r²SCAN+rVV10": 0.0, "optB88-vdW": 0.0, "RPBE": 0.0}], "agreement": {"margin": 25.0, "all methods but RPBE": {"on_each_member's_sign": {"agree": 0, "disagree": 0, "too_close_to_tell": 14}, "on_each_pair's_order": {"agree": 0, "disagree": 0, "too_close_to_tell": 91}}, "all methods": {"on_each_member's_sign": {"agree": 0, "disagree": 0, "too_close_to_tell": 14}, "on_each_pair's_order": {"agree": 0, "disagree": 0, "too_close_to_tell": 91}}, "r²SCAN+rVV10 against rev-vdW-DF2": {"on_each_member's_sign": {"agree": 0, "disagree": 0, "too_close_to_tell": 14}, "on_each_pair's_order": {"agree": 0, "disagree": 0, "too_close_to_tell": 91}, "mean_difference": 0.0, "mean_absolute_difference_as_percent_of_the_mean_size": null, "mean_absolute_difference_in_changes_between_members_as_percent_of_their_mean_size": null}, "optB88-vdW against rev-vdW-DF2": {"on_each_member's_sign": {"agree": 0, "disagree": 0, "too_close_to_tell": 14}, "on_each_pair's_order": {"agree": 0, "disagree": 0, "too_close_to_tell": 91}, "mean_difference": 0.0, "mean_absolute_difference_as_percent_of_the_mean_size": null, "mean_absolute_difference_in_changes_between_members_as_percent_of_their_mean_size": null}, "RPBE against rev-vdW-DF2": {"on_each_member's_sign": {"agree": 0, "disagree": 0, "too_close_to_tell": 14}, "on_each_pair's_order": {"agree": 0, "disagree": 0, "too_close_to_tell": 91}, "mean_difference": 0.0, "mean_absolute_difference_as_percent_of_the_mean_size": null, "mean_absolute_difference_in_changes_between_members_as_percent_of_their_mean_size": null}}}]}